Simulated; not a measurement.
{"reaction": "ScCp2Cl + AlH3 → ScHCpCl + AlH2Cp", "what": "Exchange of ligands in the gas: Cp on Sc changes places with H on the Al of AlH3.", "abbreviations": {"Cp": "cyclopentadienyl, C5H5"}, "about": "One reaction of two uncharged molecules in the gas. The first is a precursor for atomic layer or chemical vapour deposition, a fragment of one or the product of its earlier exchanges, and the other a co-reactant, etchant, by-product or radical that it may meet. Such reactions run where doses overlap, and are only analogues of those on a surface. The reaction was listed by rule, so the same pair may react faster in another way, and its molecules may never have been made. Each is taken as a monomer, though some, such as BH3 and many of Al's, dimerise. Formulas show which atoms are joined, and no multiple bonds.", "method": {"program": "PySCF 2.15.1, in Gaussian basis sets with density fitting. Elements beyond Kr have scalar-relativistic core potentials, and lighter ones no relativity.", "search": "The learned potential OrbMol-v2 searched each molecule's shapes, conformers and spins. It sought the path from random guesses with the bonds half made, and by drawing the free molecules together, and followed each saddle down on both sides. Isomers of one complex are taken to interconvert freely.", "structures": "The lowest few forms of each molecule and the lowest path's saddles were relaxed in ωB97X-D3(BJ), in def2-TZVP with def2-SVP on C and H. So were that path's intermediates, and the reactants' complex and the deepest one where the potential binds them by over 34 kJ/mol, in one whole spin. That functional also gave the harmonic vibrations (by finite differences), the dipoles, the Mayer bond orders and the Hirshfeld charges, whose free atoms are spherical, spin-restricted Hartree–Fock ones.", "energies": "Single points on those structures in def2-TZVPD, with no counterpoise correction. ωB97M-V is the main method, and each molecule has the spin that is lowest in it. Open shells are unrestricted, and so is a singlet saddle, pair's complex or molecule with a partly filled d shell, where ωB97X-D3(BJ) finds that lower. Those states were tested for stability only in that functional, from which the others start. The d⁰ molecules of Cr, Ru and Os were tested too, unless a doubt says otherwise, but are taken as open shells only where all four functionals prefer that by 8 kJ/mol or more, since exact exchange favours it. Other singlet molecules are restricted and untested. r²SCAN has no exact exchange, and usually puts barriers too low. Spin–orbit coupling is left out, but for the levels of free O, OH and halogen atoms, which are from separate first-order PBE0 runs in our DFT code.", "thermal_terms": "Ideal gases at 1 bar, of rigid rotors with unscaled harmonic vibrations, each in one conformer. The entropy of modes under about 100 cm⁻¹ is damped by Grimme's formula. All the methods share these terms.", "rates": "Transition-state theory from the free reactants over each saddle, with Eckart's tunnelling. That is in series with their meeting, as hard spheres 5 Å across, and with the products' parting, by detailed balance with such a meeting (or for a single product, with its falling apart at kT/h). They're forward rates, in the limit of high pressure, with any complex in a steady state. An error of 10 kJ/mol changes one eightfold at 300 °C. The shared entropies' error can be tenfold too, and isn't in the spread."}, "known_errors": ["Against measurements on small molecules, ωB97M-V missed three of our five marks. Its reaction enthalpies are off by 7 kJ/mol on average (8%) in 27 cases with no transition metal, which passed, and by 20 (24%) in 14 with one, which missed. Its 16 rates of abstraction are off threefold on average, which passed. Its 12 other rates are off twentyfold, and their changes between like cases by 106%, which missed. The worst are its only two of transition metals: Ti(NMe2)4 with NH3 is ten million times too slow, for no known reason, and Fe(CO)4 with H2, which changes spin, 20,000 times too fast. Its 20 activation energies are off by 7 kJ/mol (42%), which missed. In that order CCSD(T), which lacks that Ti case, is off by 6%, 16%, elevenfold, eightfold and 21%. Four more cases have no calculated rate. Nearly all the rates are of silanes and germanes, and none is of Mo, W, Ru, Rh or Ir, nor of an exchange between centres, a silylation, an addition to an oxo or a transfer of O.", "In 47 random cases with a rate, most of them small, a separate search from other random starts gave one over ten times higher in 1 (2%), by 300,000 times, and over ten times lower in 2.", "DFT refines only the potential's lowest saddle for a stage, unless that fails. "], "molecules": {"ScCp2Cl": {"spin": "singlet", "reacting_bonds": ["Sc–C 2.44 Å, order 0.37; summed over that group's 5 donor atoms, 1.82"], "charges_e": ["Sc +0.44"], "dipole_D": 3.62, "symmetry_number": 1}, "AlH3": {"spin": "singlet", "reacting_bonds": ["Al–H 1.59 Å, order 0.95"], "charges_e": ["Al +0.49"], "dipole_D": 0.0, "symmetry_number": 6}, "ScHCpCl": {"spin": "singlet", "reacting_bonds": ["Sc–H 1.81 Å, order 0.96"], "charges_e": ["Sc +0.53"], "dipole_D": 3.26, "symmetry_number": 1}, "AlH2Cp": {"spin": "singlet", "reacting_bonds": ["Al–C 2.23 Å, order 0.35; summed over that group's 5 donor atoms, 1.88"], "charges_e": ["Al +0.40"], "dipole_D": 1.88, "symmetry_number": 1}}, "reaction_enthalpy_at_298_K_kJ_mol": {"ωB97M-V": 131.0, "PW6B95-D3(BJ)": 131.9, "PBE0-D3(BJ)": 129.3, "r²SCAN-D4": 132.3, "range": "3.0 kJ/mol, 2% of their mean size", "signs": "agree"}, "of_which_zero_point_kJ_mol": -2.0, "ωB97M-V_reaction_free_energy_at_1_bar_kJ_mol": {"100 °C": 115.8, "200 °C": 111.7, "300 °C": 107.6, "400 °C": 103.4}, "paths": [{"whole_spin": "singlet", "tries": 88, "path": "The lowest found. A lower one may exist.", "stages": [{"no_barrier": "On the potential the free reactants can fall together into an intermediate with both the old and the new bonds with no barrier. ωB97X-D3(BJ) single points at 17 places on that approach, from +4 to -95 kJ/mol over those molecules in their lowest spins, show none over 4 kJ/mol, though one between two of them wouldn't show, and that functional and basis tend to bind more than ωB97M-V does."}, {"no_barrier": "On the potential the free products can fall together into an intermediate with both the old and the new bonds with no barrier. ωB97X-D3(BJ) single points at 23 places on that approach, from +5 to -207 kJ/mol over those molecules in their lowest spins, show none over 4 kJ/mol, though one between two of them wouldn't show, and that functional and basis tend to bind more than ωB97M-V does."}], "lowest_complexes_found": [{"what": "the reactants' complex", "enthalpy_over_the_free_reactants_at_298_K_kJ_mol": {"ωB97M-V": -156.7, "PW6B95-D3(BJ)": -164.1, "PBE0-D3(BJ)": -162.3, "r²SCAN-D4": -161.9, "range": "7.4 kJ/mol, 5% of their mean size", "signs": "agree"}, "entropy_at_298_K_J_mol_K": -166.2, "parting": ["Sc–C 2.43 Å, order 0.42; summed over that group's 5 donor atoms, 1.96", "Al–H 1.66 Å, order 0.56"], "forming": ["Sc–H 1.98 Å, order 0.39", "Al–C 3.64 Å, order 0.00"], "other_bonds_between_the_two": ["Sc–Al 3.02 Å, order 0.22", "Cl–Al 2.27 Å, order 0.66"], "charge_on_the_first_reactants_atoms_e": 0.16}, {"what": "an intermediate with both the old and the new bonds", "enthalpy_over_the_free_reactants_at_298_K_kJ_mol": {"ωB97M-V": -74.5, "PW6B95-D3(BJ)": -84.6, "PBE0-D3(BJ)": -84.1, "r²SCAN-D4": -86.1, "range": "11.6 kJ/mol, 14% of their mean size", "signs": "agree"}, "entropy_at_298_K_J_mol_K": -166.1, "parting": ["Sc–C 2.48 Å, order 0.34; summed over that group's 5 donor atoms, 1.42", "Al–H 1.64 Å, order 0.59"], "forming": ["Sc–H 1.96 Å, order 0.36", "Al–C 2.25 Å, order 0.39; summed over that group's 5 donor atoms, 0.44"], "other_bonds_between_the_two": ["Sc–Al 2.94 Å, order 0.23"], "charge_on_the_first_reactants_atoms_e": 0.1}]}], "rates": {"no_saddle": "The methods enter only by the reaction's free energy, so their agreement says nothing of the rate's error.", "°C": [100, 200, 300, 400], "log10_rate_constant_cm3_per_molecule_and_s": {"ωB97M-V": [-25.7, -21.8, -19.2, -17.4], "PW6B95-D3(BJ)": [-25.9, -21.9, -19.3, -17.5], "PBE0-D3(BJ)": [-25.5, -21.6, -19.1, -17.3], "r²SCAN-D4": [-25.9, -22.0, -19.4, -17.5], "range": [0.4, 0.4, 0.3, 0.2]}, "ωB97M-V_log10_chance_per_collision": [-16.4, -12.5, -10.0, -8.2], "ωB97M-V_limited_at_300_°C_by": "the products' parting, so this is only a ceiling, and the need to line up can make the real rate far lower"}, "doubts": ["Some of these results are doubtful; see the notes after them."], "notes_on_the_results": {"doubts": ["At 100 °C and 1 bar a complex's free energy in ωB97M-V is 94 kJ/mol under both the free reactants' and the products'. So once collisions have cooled it the pair can be held there, and the products may come far more slowly than this rate, which counts only free reactants."]}, "run_times": ["search over shapes, conformers and spins, with the learned potential OrbMol-v2, 4 runs (4 to 22 atoms): 13 to 123 s each on 4 vCPUs (AMD EPYC, Intel Xeon).", "ωB97X-D3(BJ) relaxations and vibrations, and single points in four functionals, in PySCF, 2 runs (13 to 22 atoms): 456 to 3,565 s each on 8 vCPUs (AMD EPYC).", "ωB97X-D3(BJ) relaxations and vibrations, and single points in four functionals, in PySCF, 2 runs (4 to 13 atoms): 15 to 369 s each on 4 vCPUs (AMD EPYC, Intel Xeon).", "search for a reaction's path, with the learned potential OrbMol-v2 (26 atoms): 640 s on 16 vCPUs (Intel Xeon).", "ωB97X-D3(BJ) single points along a path, in PySCF, 2 runs (26 atoms): 403 to 559 s each on 16 vCPUs (AMD EPYC).", "ωB97X-D3(BJ) relaxation of a complex, its vibrations, and single points in four functionals, in PySCF, 2 runs (26 atoms): 1,777 to 2,762 s each on 16 vCPUs (AMD EPYC)."]}